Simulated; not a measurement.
{"material": "amorphous Ge₃₈Se₆₂", "family": "chalcogenide glasses", "design": {"Ge": 38, "As": 0, "Sb": 0, "Si": 0, "Ga": 0, "chalcogens": {"Se": 100}}, "nominal_atomic_percent": {"Ge": 38, "Se": 62.0}, "method": "One small cell of this glass, which a learned potential quenched from the melt. r²SCAN-D3 in the DFT code relaxed the atoms without spin, in a cell whose volume the potential had set, and HSE06 was run on the result. A gap lies between a cell's highest filled and lowest empty levels at Γ. The gap without tail states leaves about four orbitals per hundred atoms out of each band. The formation energy is from the elements' crystals, with no correction. The quench is many orders of magnitude faster than any real melt's, and the glass has no hydrogen or pores, so a deposited film may be denser or lighter. This composition may crystallise or unmix when it is really melted. In tests r²SCAN-D3 lowered the potential's resting cells by 20 to 75 meV/atom, so the potential's structures are approximate.", "check_against_measurements": "None of these values has been checked against measurements.", "atoms_in_the_cell": {"Ge": 30, "Se": 49}, "shows_crystalline_order": false, "formation_energy_ev_per_atom": -0.195, "r2scan_gap_ev": 1.106, "r2scan_gap_without_tail_states_ev": 1.636, "hse06_gap_ev": 1.559, "hse06_gap_without_tail_states_ev": 2.14, "relaxation": {"converged": true, "steps": 20, "energy_change_ev": -2.349, "largest_force_left_ev_per_angstrom": 0.046}, "structure_from_the_learned_potential": {"cubic_cell_side_angstrom": 13.29, "positions_angstrom": {"Ge": [[8.218, 10.924, 8.022], [11.982, 10.204, 7.606], [3.566, 5.261, 5.042], [1.733, 0.304, 13.255], [5.572, 10.702, 5.174], [6.761, 4.122, 3.515], [10.944, 10.165, 11.294], [8.622, 8.966, 0.527], [9.317, 12.793, 6.929], [3.32, 12.863, 5.658], [8.826, 1.838, 4.291], [8.643, 3.625, 12.337], [6.001, 7.537, 3.27], [0.766, 7.267, 6.628], [2.072, 2.273, 6.666], [4.827, 0.386, 2.007], [4.796, 6.929, 1.108], [1.531, 6.755, 9.641], [3.007, 5.068, 10.652], [7.753, 0.729, 9.948], [4.82, 0.592, 11.928], [11.708, 11.424, 1.841], [0.286, 12.831, 8.634], [1.652, 7.132, 0.11], [0.285, 2.826, 9.792], [4.215, 10.879, 13.114], [11.849, 2.825, 12.909], [11.873, 8.439, 0.796], [6.54, 5.769, 11.443], [12.033, 1.133, 2.721]], "Se": [[1.262, 5.837, 4.757], [0.44, 10.522, 9.198], [6.507, 9.905, 3.115], [12.716, 0.709, 10.515], [13.064, 6.522, 1.419], [13.044, 10.45, 0.107], [3.123, 12.321, 11.271], [8.866, 12.763, 4.613], [6.08, 7.9, 12.472], [5.681, 13.085, 5.495], [2.67, 0.211, 7.964], [10.488, 0.07, 1.241], [3.027, 5.203, 13.091], [4.402, 4.208, 3.042], [13.208, 2.95, 7.411], [12.803, 6.359, 8.442], [11.092, 2.548, 4.39], [3.702, 1.954, 0.281], [10.548, 9.428, 2.572], [9.962, 9.335, 8.692], [9.029, 1.299, 11.88], [0.253, 2.531, 1.504], [3.825, 3.863, 6.972], [2.703, 7.855, 7.868], [6.41, 4.071, 13.101], [4.94, 7.179, 5.399], [6.704, 9.478, 6.881], [10.423, 7.819, 12.271], [1.099, 8.294, 11.419], [2.968, 8.472, 1.555], [2.175, 1.315, 4.482], [8.943, 1.544, 8.055], [5.086, 5.589, 9.618], [6.208, 12.576, 0.111], [12.742, 9.02, 5.679], [2.877, 12.059, 1.646], [11.797, 12.535, 6.872], [5.679, 1.856, 10.121], [8.668, 5.172, 10.538], [7.023, 11.742, 9.892], [3.156, 10.559, 5.229], [7.933, 6.146, 3.012], [10.199, 4.264, 0.699], [12.653, 4.47, 11.214], [7.45, 3.285, 5.621], [2.608, 2.771, 10.224], [13.049, 12.394, 3.488], [9.055, 11.031, 12.582], [7.617, 2.237, 2.276]]}}, "structure_relaxed_by_dft": {"cubic_cell_side_angstrom": 13.29, "positions_angstrom": {"Ge": [[8.172, 10.713, 7.889], [11.854, 9.933, 7.376], [3.507, 5.241, 5.099], [1.971, 13.23, 0.16], [5.45, 10.678, 5.298], [6.802, 4.255, 3.761], [10.778, 10.125, 11.449], [8.474, 8.94, 0.589], [9.208, 12.498, 6.584], [3.319, 12.842, 5.85], [8.773, 1.907, 4.293], [8.725, 3.677, 12.148], [5.83, 7.567, 3.181], [0.681, 7.036, 6.627], [2.217, 2.303, 6.84], [4.892, 0.808, 2.087], [4.921, 6.819, 0.911], [1.3, 6.732, 9.663], [2.823, 5.104, 10.708], [7.844, 0.668, 9.778], [4.961, 0.659, 11.972], [11.773, 11.62, 1.936], [0.076, 12.965, 8.076], [1.597, 7.249, 0.049], [0.296, 2.667, 9.817], [4.81, 10.995, 0.361], [11.998, 2.533, 12.823], [11.826, 8.604, 0.958], [6.602, 5.881, 11.441], [12.105, 1.351, 2.72]], "Se": [[1.162, 5.486, 4.83], [0.182, 10.587, 8.914], [6.38, 9.953, 3.232], [13.101, 0.45, 10.416], [13.163, 6.846, 1.664], [12.934, 10.586, 0.109], [3.513, 12.093, 11.581], [8.537, 12.832, 4.325], [6.431, 8.078, 12.379], [5.642, 13.045, 5.519], [2.791, 0.284, 8.074], [10.511, 0.215, 1.297], [2.446, 5.073, 13.031], [4.458, 4.254, 3.145], [0.021, 2.909, 7.441], [12.618, 6.28, 8.436], [11.041, 2.544, 4.513], [3.595, 1.978, 0.127], [10.665, 9.666, 2.756], [9.858, 9.101, 8.479], [9.209, 1.382, 11.588], [0.273, 2.804, 1.619], [3.899, 3.967, 7.09], [2.574, 7.709, 7.884], [6.548, 4.168, 13.072], [4.595, 7.324, 5.294], [6.523, 9.309, 6.95], [10.398, 7.757, 12.547], [0.954, 8.382, 11.357], [3.173, 8.536, 1.248], [2.213, 1.32, 4.662], [9.26, 1.178, 7.911], [4.881, 5.895, 9.803], [6.5, 13.14, 0.279], [12.649, 8.631, 5.519], [3.279, 12.074, 2.019], [11.328, 11.75, 5.948], [5.757, 1.802, 10.009], [8.611, 5.258, 10.339], [7.087, 11.715, 9.73], [3.056, 10.531, 5.48], [7.881, 6.343, 3.571], [10.335, 4.125, 0.486], [12.461, 4.274, 11.043], [7.456, 3.188, 5.805], [2.662, 2.816, 10.189], [0.034, 12.656, 3.356], [8.975, 11.064, 12.76], [7.691, 2.595, 2.306]]}}, "run_times": ["a learned potential's quench at 0.5 K/ps in LAMMPS, 4 melts to a run, 4 runs (400 atoms): 5,133 to 6,353 s each on 4 vCPUs (AMD EPYC).", "a learned potential's quench of 6 small cells in LAMMPS (79 atoms): 232 s on 4 vCPUs (AMD EPYC).", "r²SCAN-D3 relaxation, 6 runs (79 atoms): 91 to 579 s each on 16 vCPUs (AMD EPYC, Intel Xeon).", "r²SCAN-D3 single point, 6 runs (79 atoms): 8 to 23 s each on 16 vCPUs (AMD EPYC, Intel Xeon).", "HSE06 single point, 6 runs (79 atoms): 25 to 39 s each on 16 vCPUs (AMD EPYC, Intel Xeon)."]}